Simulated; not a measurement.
{"series": "Core-level shifts of the host's atoms around a guest on a site of La next to Hf on a site of La in hexagonal La₂O₃", "what_changes": "the guest and the charge, and with them at times the shape or the kind of site", "about": "These values are gathered from the members' own records, and the series may have further members that aren't given here. A pair of members is compared in the methods that have both. The methods disagree on it if two put it in opposite orders, each by more than any stated margin, and it's otherwise too close to tell if one is within that margin. Signs are counted likewise. A percentage is null where the mean size is within the margin. Agreement between methods doesn't show that they're right.", "quantities": [{"quantity": "the O 1s shift of any O that is bonded to H, or else of the defect's own O, or else of the one whose bonds it changes most, or if our count of bonds finds none, of the one within 5.5 Å that has the largest initial-state shift, against its own site in the perfect crystal (or, if it's on none, the mean of the sites), in eV", "methods_and_checks": ["Each is a ΔSCF shift in VASP, with a whole core hole, on r²SCAN's structure in a cell of 120 sites, and is positive for a higher binding energy. A small v is a vacancy. This method missed its lab check: r²SCAN's shifts of hosts' atoms were a mean 56% off those measured for the same bonds at surfaces, at interfaces and in films, mostly too large at charged defects and too small at neutral ones, and its shifts of guests were 89% off. That of Si–H in silicon had the wrong sign, and no metal's line was checked."], "members": [{"member": "Al_La–Hf_La(+1)", "note": "The O is on or near a site of its own, 1.8 Å from the nearest part of the defect, and has 1 Al at 1.80 Å, 1 Hf at 2.12 Å and 2 La at 2.48 to 2.49 Å.", "r²SCAN": 0.92, "HSE06": 0.95, "PBEsol": 0.83}, {"member": "Al_La–Hf_La(-1)", "note": "The O is on or near a site of its own, 1.8 Å from the nearest part of the defect, and has 1 Al at 1.77 Å, 1 Hf at 2.34 Å and 2 La at 2.48 to 2.49 Å. Another O's initial-state shift in r²SCAN is the other way, -0.41 eV against this one's +0.21.", "r²SCAN": 0.5, "HSE06": 0.48, "PBEsol": 0.48}, {"member": "Ge_La–Hf_La(+2)", "note": "The O is on or near a site of its own, 1.8 Å from the nearest part of the defect, and has 1 Ge at 1.81 Å, 1 Hf at 2.17 Å and 2 La at 2.56 to 2.57 Å.", "r²SCAN": 1.53, "HSE06": 1.59, "PBEsol": 1.41}, {"member": "Hf_La–Hf_La(+2)", "note": "The O is on or near a site of its own, 2.2 Å from the nearest part of the defect, and has 2 Hf at 2.22 Å, 4 La at 2.66 to 3.25 Å and 3 O at 2.83 to 2.87 Å. The empty site of O is of kind 2 of 2, which has 4 La at 2.37 to 2.45 Å in the perfect crystal. The empty site of O is of kind 2 of 2, which has 4 La at 2.37 to 2.45 Å in the perfect crystal.", "r²SCAN": 0.96, "HSE06": 0.98, "PBEsol": 0.88}, {"member": "Hf_La–Hf_La(0)", "note": "The O is on or near a site of its own, 2.1 Å from the nearest part of the defect, and has 2 Hf at 2.10 to 2.13 Å and 2 La at 2.48 to 2.49 Å. The empty site of O is of kind 2 of 2, which has 4 La at 2.37 to 2.45 Å in the perfect crystal. Another O's initial-state shift in r²SCAN is the other way, -0.35 eV against this one's +0.34.", "r²SCAN": 0.4, "HSE06": 0.39, "PBEsol": 0.41}], "agreement": {"margin": 0.1, "all methods": {"on_each_member's_sign": {"agree": 5, "disagree": 0}, "on_each_pair's_order": {"agree": 8, "disagree": 0, "too_close_to_tell": 2}}, "HSE06 against r²SCAN": {"on_each_member's_sign": {"agree": 5, "disagree": 0}, "on_each_pair's_order": {"agree": 8, "disagree": 0, "too_close_to_tell": 2}, "mean_difference": 0.016, "mean_absolute_difference_as_percent_of_the_mean_size": 3.2, "mean_absolute_difference_in_changes_between_members_as_percent_of_their_mean_size": 7.4}, "PBEsol against r²SCAN": {"on_each_member's_sign": {"agree": 5, "disagree": 0}, "on_each_pair's_order": {"agree": 8, "disagree": 0, "too_close_to_tell": 2}, "mean_difference": -0.06, "mean_absolute_difference_as_percent_of_the_mean_size": 7.4, "mean_absolute_difference_in_changes_between_members_as_percent_of_their_mean_size": 12.1}}}]}